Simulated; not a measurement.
{"material": "P6/mmm ZrB₂(11-20) on P4₂/mbc PdSe(110)", "family": "metals on semiconductors and insulators", "design": {"substrate": "PdSe", "film": "ZrB2", "fit": 1}, "method": "One abrupt interface between two stoichiometric slabs in vacuum, at 0 K, with the film strained to the substrate. Indices are on the axes of each space group's standard setting. Each crystal was relaxed beforehand in r²SCAN+rVV10 in VASP. The learned potential PET-MAD ranked its faces and endings, and with D3 chose the arrangement, and but for magnetic metals and some other magnets set the film's thinning and inner displacements and each slab's far face, which DFT holds as they are. r²SCAN+rVV10 in our DFT code (PAW, 480 eV, dipole correction) relaxed up to 6 Å on each side of the interface, and the same atoms of each slab alone, for up to three pairs of endings. The values are those of the pair with the highest work of separation less the cost of its two cuts, which is the potential's less what the bare slabs gain in DFT. That pair's bare substrate is then looked up in a table, made once beforehand, of the slabs that this library's calculations relaxed for the same cut of that face. The lowest in the same cell and on the same k-mesh is taken, unless one on another mesh, or in a smaller cell that tiles this one, is clearly lower. Any with more paired anions is passed over. The table's slab is run as it stands, in this cell and on this k-mesh, and here it's 0.23 J/m² lower than the search's own. So the work of separation, the substrate's bare levels and the dipole are that slab's. The bare film is the search's own, and may not be its lowest. The field that carries the joined cell's band edges to the interface is still fitted with the search's own slab. Band edges are those of the unstrained bulk crystals in HSE06, plus any spin–orbit shift, lined up by the atoms' potentials in each slab's middle, and followed to the interface along any field there. The spin–orbit shifts of PdSe are from r²SCAN in VASP.", "check_against_measurements": {"summary": "The barriers were compared with published measurements on 249 pairs, whatever face was measured and with a pair's two barriers related by its measured gap, and were 0.45 eV off for electrons and 0.53 for holes (root mean square), with the largest misses on wide gaps. Their differences between two substrates under one metal beat predicting none, though for electrons only narrowly without the gaps of over 5 eV, but those between two metals on one substrate didn't: they were 0.44 eV off against 0.38, though 70% of those measured at 0.2 eV or more had the right sign. The works were compared with those of 62 pairs, mostly from liquid drops on ceramics or glass and then raised by 28% (the median by which the solid metals' calculated surface energies exceed their liquids' measured surface tensions), and were 0.76 J/m² too high on average, most of all on nitrides, SiC and diamond, and their differences were worse than predicting none (1.04 against 0.54 J/m²). The dipole is unchecked. Where two metals' barriers were calculated to differ by 0.65 eV or more, the measured difference was typically a third of that, so a ranking of metals is the calculation's, and may not hold in real contacts. The 25 electron barriers that were calculated at 0.6 eV or less, with 1.5 eV or more for holes, were 0.5 eV too low on average. About a fifth of the library was added after this comparison: most of its magnets, ordered alloys and semimetals, every crystal of over 24 atoms, and those with Pr, Nd or a noble gas. Eleven electron barriers with those metals, seven of them Cr's, were then 0.77 eV off, or 0.43 without Cr on BN, which was 2.2 eV too low. Three more were stopped unfinished.", "properties": {"electron barrier": {"bar": "missed, with an error in a change of substrate of 0.63 eV, against a bar of 0.40 and 1.31 for predicting no change", "least_change_taken_as_resolved": "0.65 eV"}, "hole barrier": {"bar": "missed, with an error in a change of substrate of 0.80 eV, against a bar of 0.40 and 1.71 for predicting no change", "least_change_taken_as_resolved": "0.8 eV"}}, "failed": {"a barrier's change between two metals on one substrate": "an error of 0.44 eV, against a bar of 0.40 and 0.38 for predicting no change", "work of separation": "an error in a change of 1.04 J/m², against a bar of 0.45 and 0.54 for predicting no change"}}, "known_limit": "Against measurements of liquid metals on crystals with a gap, this method's works of separation did worse than predicting no change. They are those of ideal, clean faces, and can be many times the measured ones, above all on diamond, SiC and nitrides.", "warnings": ["Only those faces of PdSe that have small cells were tried, so it may have one of lower energy.", "Nothing tests how far the two crystals would react in time, or whether this interface could be grown. Other faces, endings or oxygen contents can give very different values."], "caution": "Some of these results are doubtful; see the notes after them.", "substrate": {"formula": "PdSe", "space_group": "P4_2/mbc", "lattice_lengths_A": [11.649, 11.649, 7.026], "face": "(110)", "cells_in_the_ending": 1, "outer_planes_before_relaxing": "Se₄, Pd₂ at 1.3 Å, Pd₂ at 1.6 Å, Pd₂ at 2.0 Å", "on_the_relaxed_bare_face": "each element's outermost atom lies at a depth of 0.0 Å for Se and 1.3 Å for Pd", "hse06_gap_eV": 0.89, "r2scan_rvv10_gap_without_spin_orbit_coupling_eV": 0.36, "spin_orbit_coupling_included": true, "bare_ionisation_energy_eV": 6.23, "bare_electron_affinity_eV": 5.34}, "film": {"formula": "ZrB2", "space_group": "P6/mmm", "lattice_lengths_A": [3.165, 3.165, 3.547], "face": "(11-20)", "cells_in_the_ending": 1, "outer_planes_before_relaxing": "ZrB₂, ZrB₂ at 1.6 Å", "on_the_relaxed_bare_face": "each element's outermost atom lies at a depth of 0.0 Å for Zr and 0.2 Å for B", "note": "The lattice lengths are the unstrained crystal's, and the bare levels the strained film's.", "bare_work_function_eV": 4.11}, "fit": "6 cells of ZrB₂(11-20) on 1 of PdSe(110), with [0001] along [001], in 115.7 Å² and 288 atoms; the film is strained by +0.2% and −1.0% in the plane and +0.4% along its normal", "values": {"electron_barrier_eV": 0.15, "hole_barrier_eV": 0.74, "work_of_separation_J_per_m2": 1.46, "shortest_distance_across_A": 2.05, "interface_dipole_eV": -1.38}, "standard_errors": {"electron_barrier_eV": 0.2, "hole_barrier_eV": 0.2, "interface_dipole_eV": 0.2}, "definitions": {"electron_barrier_eV": "The substrate's conduction edge less the Fermi level.", "hole_barrier_eV": "The Fermi level less the substrate's valence edge.", "work_of_separation_J_per_m2": "The energy to part the interface into two relaxed slabs, with the film still strained.", "shortest_distance_across_A": "The shortest distance between an atom of the substrate and one of the film.", "interface_dipole_eV": "How far joining raises the film's levels against the substrate's, from where a common vacuum level puts them.", "standard_errors": "Rough allowances for tied endings, a field in a slab, charge in r²SCAN's bands or a semimetal's gap on the k-mesh. They aren't statistical, and leave out the method's own error."}, "search": ["the learned potential PET-MAD, with D3's dispersion, relaxed 32 placings, and has a work of separation of 1.72 J/m² for this one, against its own bare slabs", "PdSe ends, before relaxing and in one cell of its face, in Se₄, Pd₂ at 1.3 Å, Pd₂ at 1.6 Å, Pd₂ at 2.0 Å", "ZrB₂ ends, before relaxing and in one cell of its face, in ZrB₂, ZrB₂ at 1.6 Å"], "other_endings": [], "bonding": "shortest distance across 2.05 Å (B–Se, the film's atom first); contacts within 1.17 times their covalent radii and 0.7 Å of both atoms' shortest: B–Se 3.5 per nm² at 2.05–2.06 Å, Zr–Se 3.5 per nm² at 2.67–2.68 Å, Zr–Pd 1.7 per nm² at 3.02–3.04 Å", "structure": {"cell_A": [[7.026, 0.0, 0.0], [0.0, 16.474, 0.0], [0.0, 0.0, 51.84]], "symbols": "Se Se Se Se Pd Pd Pd Pd Pd Pd Pd Pd Se Se Se Se Se Se Pd Pd Pd Pd Pd Pd Se Se Se Se Pd Pd Se Se Se Se Se Se Pd Pd Pd Pd Pd Pd Pd Pd Se Se Se Se Se Se Se Se Pd Pd Pd Pd Pd Pd Pd Pd Se Se Se Se Se Se Pd Pd Pd Pd Pd Pd Se Se Se Se Pd Pd Se Se Se Se Se Se Pd Pd Pd Pd Pd Pd Pd Pd Se Se Se Se Se Se Se Se Pd Pd Pd Pd Pd Pd Pd Pd Se Se Se Se Se Se Pd Pd Pd Pd Pd Pd Se Se Se Se Pd Pd Se Se Se Se Se Se Pd Pd Pd Pd Pd Pd Pd Pd Se Se Se Se Zr B B Zr B B Zr B B Zr B B Zr B B Zr B B Zr B B Zr B B Zr B B Zr B B Zr B B Zr B B Zr B B Zr B B Zr B B Zr B B Zr B B Zr B B Zr B B Zr B B Zr B B Zr B B Zr B B Zr B B Zr B B Zr B B Zr B B Zr B B Zr B B Zr B B Zr B B Zr B B Zr B B Zr B B Zr B B Zr B B Zr B B Zr B B Zr B B Zr B B Zr B B Zr B B Zr B B Zr B B Zr B B Zr B B Zr B B Zr B B", "substrate_atoms": 144, "positions_from_the_learned_potential_A": [[5.35, 5.36, 6.58], [1.64, 5.36, 6.58], [1.83, 2.92, 6.57], [5.17, 2.92, 6.57], [3.49, 6.33, 7.91], [7.01, 1.94, 7.89], [3.5, 3.44, 8.3], [7.01, 4.82, 8.31], [7.0, 9.51, 9.55], [3.51, 15.45, 9.77], [1.29, 12.09, 9.66], [5.65, 12.08, 9.64], [1.89, 7.66, 9.42], [5.1, 7.66, 9.42], [1.6, 0.62, 9.44], [5.42, 0.61, 9.44], [5.25, 4.12, 9.82], [1.75, 4.12, 9.82], [0.0, 15.51, 10.4], [3.5, 9.2, 10.43], [1.77, 6.02, 11.31], [5.26, 2.23, 11.32], [1.75, 2.23, 11.32], [5.24, 6.02, 11.32], [1.79, 10.62, 11.39], [5.24, 14.0, 11.11], [1.79, 14.01, 11.1], [5.23, 10.61, 11.39], [7.02, 9.28, 12.26], [3.51, 15.28, 12.42], [1.76, 4.12, 12.9], [5.27, 4.12, 12.9], [5.09, 0.55, 13.07], [1.93, 0.55, 13.07], [5.44, 7.68, 13.07], [1.58, 7.68, 13.07], [5.27, 12.36, 13.17], [1.76, 12.36, 13.17], [0.0, 15.78, 13.99], [3.51, 8.94, 13.99], [3.51, 4.85, 14.39], [0.0, 3.38, 14.39], [3.51, 1.44, 14.73], [0.0, 6.8, 14.73], [5.44, 14.11, 14.88], [1.58, 14.11, 14.88], [1.93, 10.6, 14.88], [5.09, 10.6, 14.88], [1.58, 2.36, 15.98], [5.44, 2.36, 15.98], [5.09, 5.87, 15.98], [1.93, 5.87, 15.98], [3.51, 15.03, 16.13], [0.0, 9.68, 16.13], [3.51, 11.62, 16.47], [0.0, 13.09, 16.47], [0.0, 0.7, 16.87], [3.51, 7.54, 16.87], [1.76, 4.12, 17.69], [5.27, 4.12, 17.69], [1.93, 15.92, 17.79], [5.09, 15.92, 17.79], [1.58, 8.79, 17.79], [5.44, 8.79, 17.79], [5.27, 12.36, 17.96], [1.76, 12.36, 17.96], [0.0, 7.2, 18.81], [3.51, 1.04, 18.81], [1.76, 14.21, 19.55], [5.27, 10.5, 19.55], [1.76, 10.5, 19.55], [5.27, 14.21, 19.55], [1.76, 2.53, 19.55], [5.27, 5.71, 19.55], [1.76, 5.71, 19.55], [5.27, 2.53, 19.55], [0.0, 1.04, 20.28], [3.51, 7.2, 20.28], [1.76, 12.36, 21.14], [5.27, 12.36, 21.14], [5.09, 8.79, 21.3], [1.93, 8.79, 21.3], [5.44, 15.92, 21.3], [1.58, 15.92, 21.3], [5.27, 4.12, 21.41], [1.76, 4.12, 21.41], [0.0, 7.54, 22.23], [3.51, 0.7, 22.23], [3.51, 13.09, 22.63], [0.0, 11.62, 22.63], [3.51, 9.68, 22.97], [0.0, 15.03, 22.97], [5.44, 5.87, 23.11], [1.58, 5.87, 23.11], [1.93, 2.36, 23.11], [5.09, 2.36, 23.11], [1.58, 10.6, 24.22], [5.44, 10.6, 24.22], [5.09, 14.11, 24.22], [1.93, 14.11, 24.22], [3.51, 6.8, 24.37], [0.0, 1.44, 24.37], [3.51, 3.38, 24.7], [0.0, 4.85, 24.7], [0.0, 8.94, 25.11], [3.51, 15.78, 25.11], [1.76, 12.36, 25.93], [5.27, 12.36, 25.93], [1.93, 7.68, 26.03], [5.09, 7.68, 26.03], [1.58, 0.55, 26.03], [5.44, 0.55, 26.03], [5.27, 4.12, 26.2], [1.76, 4.12, 26.2], [0.01, 15.24, 26.64], [3.52, 9.29, 26.88], [1.76, 6.02, 27.78], [5.31, 2.22, 27.77], [1.74, 2.22, 27.77], [5.28, 6.02, 27.78], [1.77, 10.7, 27.78], [5.31, 13.9, 27.97], [1.7, 13.86, 28.05], [5.26, 10.7, 27.75], [7.02, 9.31, 28.58], [3.5, 15.39, 28.56], [1.78, 4.11, 29.29], [5.31, 4.11, 29.29], [5.17, 0.45, 29.48], [1.86, 0.46, 29.51], [5.37, 7.8, 29.55], [1.65, 7.79, 29.54], [4.68, 12.09, 29.56], [2.02, 11.98, 29.75], [7.02, 15.25, 29.3], [3.46, 9.57, 29.65], [3.55, 4.74, 30.79], [0.03, 3.45, 30.79], [3.54, 1.32, 31.12], [0.02, 6.88, 31.13], [1.68, 2.35, 32.34], [5.43, 2.33, 32.34], [5.19, 5.82, 32.35], [1.91, 5.84, 32.34], [0.06, 9.57, 45.27], [1.81, 11.46, 45.14], [1.81, 7.68, 45.14], [0.06, 6.83, 43.65], [1.81, 8.66, 43.67], [1.82, 10.48, 43.67], [0.06, 9.57, 42.07], [1.82, 11.4, 42.06], [1.81, 7.74, 42.05], [0.06, 6.83, 40.48], [1.81, 8.66, 40.48], [1.81, 10.49, 40.48], [0.06, 9.58, 38.91], [1.82, 11.4, 38.9], [1.81, 7.74, 38.9], [0.06, 6.83, 37.31], [1.81, 8.67, 37.34], [1.81, 10.5, 37.34], [0.06, 9.6, 35.75], [1.82, 11.43, 35.72], [1.8, 7.76, 35.73], [0.08, 12.32, 34.07], [1.81, 8.78, 34.32], [1.82, 10.46, 34.26], [0.06, 4.08, 45.27], [1.81, 5.97, 45.14], [1.81, 2.19, 45.14], [0.06, 1.33, 43.65], [1.81, 3.17, 43.67], [1.82, 4.99, 43.67], [0.06, 4.08, 42.07], [1.82, 5.91, 42.06], [1.81, 2.25, 42.05], [0.06, 1.34, 40.48], [1.81, 3.17, 40.48], [1.81, 5.0, 40.48], [0.06, 4.08, 38.88], [1.81, 5.91, 38.89], [1.81, 2.25, 38.89], [0.06, 1.33, 37.31], [1.82, 3.16, 37.29], [1.81, 5.0, 37.29], [0.06, 4.08, 35.71], [1.81, 5.95, 35.68], [1.82, 2.22, 35.68], [0.05, 6.95, 34.09], [1.83, 3.2, 34.2], [1.8, 4.96, 34.2], [0.06, 15.06, 45.27], [1.81, 0.48, 45.14], [1.81, 13.17, 45.14], [0.06, 12.32, 43.65], [1.81, 14.16, 43.67], [1.82, 15.97, 43.67], [0.06, 15.06, 42.07], [1.82, 0.42, 42.06], [1.81, 13.23, 42.05], [0.06, 12.32, 40.48], [1.81, 14.15, 40.48], [1.81, 15.98, 40.48], [0.06, 15.06, 38.91], [1.82, 0.42, 38.9], [1.82, 13.23, 38.9], [0.06, 12.32, 37.31], [1.82, 14.14, 37.34], [1.82, 15.97, 37.34], [0.06, 15.03, 35.75], [1.82, 0.4, 35.73], [1.82, 13.2, 35.72], [0.06, 1.2, 34.12], [1.82, 14.17, 34.26], [1.82, 15.85, 34.31], [3.57, 9.57, 45.27], [5.33, 11.46, 45.14], [5.33, 7.68, 45.14], [3.57, 6.83, 43.65], [5.33, 8.66, 43.67], [5.33, 10.48, 43.67], [3.57, 9.57, 42.07], [5.33, 11.4, 42.06], [5.33, 7.74, 42.05], [3.57, 6.83, 40.48], [5.33, 8.66, 40.48], [5.33, 10.49, 40.48], [3.57, 9.57, 38.91], [5.33, 11.4, 38.9], [5.33, 7.74, 38.9], [3.57, 6.84, 37.31], [5.33, 8.67, 37.34], [5.33, 10.5, 37.34], [3.57, 9.6, 35.75], [5.33, 11.43, 35.72], [5.34, 7.76, 35.73], [3.58, 12.31, 34.03], [5.33, 8.78, 34.31], [5.33, 10.46, 34.26], [3.57, 4.08, 45.27], [5.33, 5.97, 45.14], [5.33, 2.19, 45.14], [3.57, 1.33, 43.65], [5.33, 3.17, 43.67], [5.33, 4.99, 43.67], [3.57, 4.08, 42.07], [5.33, 5.91, 42.06], [5.33, 2.25, 42.05], [3.57, 1.34, 40.48], [5.33, 3.17, 40.48], [5.33, 5.0, 40.48], [3.57, 4.08, 38.88], [5.33, 5.91, 38.89], [5.33, 2.25, 38.89], [3.57, 1.33, 37.31], [5.32, 3.16, 37.29], [5.33, 5.0, 37.29], [3.57, 4.09, 35.71], [5.33, 5.94, 35.68], [5.32, 2.21, 35.68], [3.56, 6.96, 34.12], [5.31, 3.2, 34.2], [5.34, 4.96, 34.2], [3.57, 15.06, 45.27], [5.33, 0.48, 45.14], [5.33, 13.17, 45.14], [3.57, 12.32, 43.65], [5.33, 14.16, 43.67], [5.33, 15.97, 43.67], [3.57, 15.06, 42.07], [5.33, 0.42, 42.06], [5.33, 13.23, 42.05], [3.57, 12.32, 40.48], [5.33, 14.15, 40.48], [5.33, 15.98, 40.48], [3.57, 15.06, 38.91], [5.33, 0.42, 38.9], [5.33, 13.23, 38.9], [3.57, 12.32, 37.31], [5.33, 14.14, 37.34], [5.32, 15.97, 37.34], [3.57, 15.03, 35.75], [5.32, 0.4, 35.73], [5.33, 13.2, 35.72], [3.57, 1.21, 34.09], [5.33, 14.17, 34.26], [5.32, 15.85, 34.31]], "relaxed_positions_A": [[5.35, 5.36, 6.58], [1.64, 5.36, 6.58], [1.83, 2.92, 6.57], [5.17, 2.92, 6.57], [3.49, 6.33, 7.91], [7.01, 1.94, 7.89], [3.5, 3.44, 8.3], [7.01, 4.82, 8.31], [7.0, 9.51, 9.55], [3.51, 15.45, 9.77], [1.29, 12.09, 9.66], [5.65, 12.08, 9.64], [1.89, 7.66, 9.42], [5.1, 7.66, 9.42], [1.6, 0.62, 9.44], [5.42, 0.61, 9.44], [5.25, 4.12, 9.82], [1.75, 4.12, 9.82], [0.0, 15.51, 10.4], [3.5, 9.2, 10.43], [1.77, 6.02, 11.31], [5.26, 2.23, 11.32], [1.75, 2.23, 11.32], [5.24, 6.02, 11.32], [1.79, 10.62, 11.39], [5.24, 14.0, 11.11], [1.79, 14.01, 11.1], [5.23, 10.61, 11.39], [7.02, 9.28, 12.26], [3.51, 15.28, 12.42], [1.76, 4.12, 12.9], [5.27, 4.12, 12.9], [5.09, 0.55, 13.07], [1.93, 0.55, 13.07], [5.44, 7.68, 13.07], [1.58, 7.68, 13.07], [5.27, 12.36, 13.17], [1.76, 12.36, 13.17], [0.0, 15.78, 13.99], [3.51, 8.94, 13.99], [3.51, 4.85, 14.39], [0.0, 3.38, 14.39], [3.51, 1.44, 14.73], [0.0, 6.8, 14.73], [5.44, 14.11, 14.88], [1.58, 14.11, 14.88], [1.93, 10.6, 14.88], [5.09, 10.6, 14.88], [1.58, 2.36, 15.98], [5.44, 2.36, 15.98], [5.09, 5.87, 15.98], [1.93, 5.87, 15.98], [3.51, 15.03, 16.13], [0.0, 9.68, 16.13], [3.51, 11.62, 16.47], [0.0, 13.09, 16.47], [0.0, 0.7, 16.87], [3.51, 7.54, 16.87], [1.76, 4.12, 17.69], [5.27, 4.12, 17.69], [1.93, 15.92, 17.79], [5.09, 15.92, 17.79], [1.58, 8.79, 17.79], [5.44, 8.79, 17.79], [5.27, 12.36, 17.96], [1.76, 12.36, 17.96], [0.0, 7.2, 18.81], [3.51, 1.04, 18.81], [1.76, 14.21, 19.55], [5.27, 10.5, 19.55], [1.76, 10.5, 19.55], [5.27, 14.21, 19.55], [1.76, 2.53, 19.55], [5.27, 5.71, 19.55], [1.76, 5.71, 19.55], [5.27, 2.53, 19.55], [0.0, 1.04, 20.28], [3.51, 7.2, 20.28], [1.76, 12.36, 21.14], [5.27, 12.36, 21.14], [5.09, 8.79, 21.3], [1.93, 8.79, 21.3], [5.44, 15.92, 21.3], [1.58, 15.92, 21.3], [5.27, 4.12, 21.41], [1.76, 4.12, 21.41], [0.0, 7.54, 22.23], [3.51, 0.7, 22.23], [3.51, 13.09, 22.63], [0.0, 11.62, 22.63], [3.51, 9.68, 22.97], [0.0, 15.03, 22.97], [5.44, 5.87, 23.11], [1.58, 5.87, 23.11], [1.93, 2.36, 23.11], [5.09, 2.36, 23.11], [1.58, 10.6, 24.22], [5.44, 10.6, 24.22], [5.09, 14.11, 24.22], [1.93, 14.11, 24.22], [3.51, 6.8, 24.37], [0.0, 1.44, 24.37], [3.51, 3.38, 24.7], [0.0, 4.85, 24.7], [0.0, 8.94, 25.11], [3.51, 15.78, 25.11], [1.76, 12.36, 25.93], [5.27, 12.36, 25.93], [1.93, 7.68, 26.03], [5.09, 7.68, 26.03], [1.58, 0.55, 26.03], [5.44, 0.55, 26.03], [5.27, 4.12, 26.2], [1.76, 4.12, 26.2], [0.0, 15.34, 26.79], [3.52, 9.29, 26.88], [1.79, 6.02, 27.8], [5.33, 2.22, 27.79], [1.72, 2.22, 27.79], [5.26, 6.02, 27.8], [1.77, 10.7, 27.75], [5.33, 13.94, 27.9], [1.72, 13.96, 27.89], [5.27, 10.69, 27.75], [7.04, 9.29, 28.58], [3.53, 15.39, 28.57], [1.79, 4.12, 29.31], [5.3, 4.11, 29.31], [5.18, 0.44, 29.54], [1.88, 0.45, 29.54], [5.38, 7.8, 29.58], [1.69, 7.81, 29.57], [4.93, 12.16, 29.56], [2.2, 12.18, 29.52], [7.05, 15.19, 29.46], [3.54, 9.68, 29.62], [3.54, 4.59, 30.87], [0.03, 3.62, 30.87], [3.54, 1.43, 31.12], [0.03, 6.79, 31.11], [1.66, 2.36, 32.39], [5.44, 2.35, 32.38], [5.18, 5.82, 32.38], [1.92, 5.83, 32.38], [0.04, 9.57, 45.33], [1.8, 11.46, 45.2], [1.8, 7.69, 45.2], [0.04, 6.83, 43.71], [1.8, 8.67, 43.73], [1.8, 10.48, 43.73], [0.04, 9.58, 42.14], [1.8, 11.4, 42.12], [1.8, 7.75, 42.12], [0.04, 6.83, 40.54], [1.8, 8.66, 40.54], [1.8, 10.49, 40.54], [0.04, 9.58, 38.98], [1.8, 11.41, 38.96], [1.8, 7.74, 38.96], [0.04, 6.84, 37.37], [1.79, 8.66, 37.39], [1.8, 10.5, 37.39], [0.04, 9.6, 35.79], [1.79, 11.44, 35.77], [1.79, 7.76, 35.78], [0.04, 12.33, 34.12], [1.8, 8.79, 34.37], [1.79, 10.46, 34.32], [0.04, 4.08, 45.33], [1.8, 5.97, 45.2], [1.8, 2.19, 45.2], [0.04, 1.34, 43.71], [1.8, 3.18, 43.73], [1.8, 4.99, 43.73], [0.04, 4.08, 42.14], [1.8, 5.91, 42.12], [1.8, 2.26, 42.12], [0.04, 1.34, 40.54], [1.8, 3.17, 40.54], [1.8, 5.0, 40.54], [0.04, 4.08, 38.94], [1.8, 5.91, 38.95], [1.8, 2.25, 38.95], [0.04, 1.33, 37.37], [1.8, 3.16, 37.34], [1.79, 5.01, 37.34], [0.04, 4.08, 35.75], [1.79, 5.95, 35.73], [1.8, 2.22, 35.73], [0.04, 6.94, 34.14], [1.81, 3.21, 34.24], [1.78, 4.96, 34.24], [0.04, 15.07, 45.33], [1.8, 0.48, 45.2], [1.8, 13.18, 45.2], [0.04, 12.32, 43.71], [1.8, 14.16, 43.73], [1.8, 15.97, 43.73], [0.04, 15.07, 42.14], [1.8, 0.42, 42.12], [1.8, 13.24, 42.12], [0.04, 12.32, 40.54], [1.8, 14.15, 40.54], [1.8, 15.98, 40.54], [0.04, 15.07, 38.98], [1.8, 0.42, 38.96], [1.8, 13.24, 38.96], [0.04, 12.32, 37.39], [1.8, 14.14, 37.39], [1.8, 15.98, 37.39], [0.04, 15.04, 35.79], [1.81, 0.41, 35.78], [1.8, 13.21, 35.77], [0.04, 1.21, 34.18], [1.8, 14.17, 34.31], [1.8, 15.85, 34.36], [3.55, 9.57, 45.33], [5.31, 11.46, 45.2], [5.31, 7.69, 45.2], [3.55, 6.83, 43.71], [5.31, 8.67, 43.73], [5.31, 10.48, 43.73], [3.55, 9.58, 42.14], [5.31, 11.4, 42.12], [5.31, 7.75, 42.12], [3.55, 6.83, 40.54], [5.31, 8.66, 40.54], [5.31, 10.49, 40.54], [3.55, 9.58, 38.98], [5.31, 11.41, 38.96], [5.31, 7.74, 38.96], [3.55, 6.84, 37.37], [5.31, 8.66, 37.39], [5.31, 10.5, 37.39], [3.55, 9.6, 35.79], [5.31, 11.44, 35.77], [5.32, 7.76, 35.78], [3.56, 12.32, 34.12], [5.31, 8.79, 34.37], [5.31, 10.46, 34.32], [3.55, 4.08, 45.33], [5.31, 5.97, 45.2], [5.31, 2.19, 45.2], [3.55, 1.34, 43.71], [5.31, 3.18, 43.73], [5.31, 4.99, 43.73], [3.55, 4.08, 42.14], [5.31, 5.91, 42.12], [5.31, 2.26, 42.12], [3.55, 1.34, 40.54], [5.31, 3.17, 40.54], [5.31, 5.0, 40.54], [3.55, 4.09, 38.94], [5.31, 5.91, 38.95], [5.31, 2.25, 38.95], [3.55, 1.33, 37.36], [5.31, 3.16, 37.34], [5.31, 5.0, 37.34], [3.55, 4.09, 35.75], [5.31, 5.95, 35.73], [5.31, 2.22, 35.73], [3.55, 6.96, 34.18], [5.3, 3.21, 34.24], [5.32, 4.96, 34.24], [3.55, 15.07, 45.33], [5.31, 0.48, 45.2], [5.31, 13.18, 45.2], [3.55, 12.32, 43.71], [5.31, 14.16, 43.73], [5.31, 15.97, 43.73], [3.55, 15.07, 42.14], [5.31, 0.42, 42.12], [5.31, 13.24, 42.12], [3.55, 12.32, 40.54], [5.31, 14.15, 40.54], [5.31, 15.98, 40.54], [3.55, 15.07, 38.98], [5.31, 0.42, 38.96], [5.31, 13.24, 38.96], [3.55, 12.32, 37.39], [5.31, 14.14, 37.39], [5.31, 15.98, 37.39], [3.55, 15.04, 35.79], [5.3, 0.41, 35.78], [5.31, 13.21, 35.77], [3.55, 1.23, 34.13], [5.31, 14.17, 34.31], [5.31, 15.85, 34.36]], "largest_force_eV_per_A": 0.056}, "notes_on_the_results": {"warnings": ["Alone, the slab of PdSe has states deep in its gap, as a face that isn't fully reconstructed does. Its bare levels, the dipole and the work may therefore be far from a real surface's, and so may the line-up where the crystals hardly bond.", "The Fermi level has reached r²SCAN's own conduction band, whose carriers hold it back, so the barriers are less sure. The edges are read just behind the relaxed atoms.", "Alone, the slab of PdSe has rearranged, moving an atom of Pd by 2.1 Å. Its bare levels are that slab's, and the work is measured against it.", "The method joins the film to the table's slab again only where under 0.5 J/m² of work is left, so this joined cell is the search's own, and may not be the lowest. A lower one would have a higher work, and could have another line-up and dipole.", "The comparison with measurements had each search's own bare slabs and joined cell, so it doesn't test a work that is found this way."]}, "run_times": ["structure search with the learned potential PET-MAD and D3 (288 atoms): 556 s on 16 vCPUs (AMD EPYC).", "r²SCAN+rVV10 potentials and edges of a bulk crystal in our DFT code (48 atoms): 15 s on 16 vCPUs (AMD EPYC).", "HSE06 band edges of a bulk crystal in our DFT code (48 atoms): 32 s on 60 vCPUs (AMD EPYC).", "r²SCAN+rVV10 relaxation of a slab in our DFT code, 3 runs (144 to 288 atoms): 172 to 3,224 s each on 16 vCPUs (AMD EPYC, Intel Xeon).", "r²SCAN+rVV10 single point of a slab in our DFT code (288 atoms): 1,156 s on 60 vCPUs (Intel Xeon).", "r²SCAN+rVV10 single point of a slab in our DFT code, 2 runs (144 atoms): 207 to 1,074 s each on 16 vCPUs (Intel Xeon).", "r²SCAN+rVV10 single point of the table's slab in our DFT code (144 atoms): 405 s on 16 vCPUs (AMD EPYC).", "HSE06 band edges of PdSe, at listed points and over the zone, in our DFT code (48 atoms): 74 s on 16 vCPUs (AMD EPYC)."]}